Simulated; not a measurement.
{"formula": "Cs3GeS3", "space_group": "C2/m", "property": "band gap", "method": {"name": "HSE06, without phonons or spin–orbit coupling, but for the values that name the coupling", "program": "dft", "known_error": "In our tests on 150 semiconductors to which it gave 1 to 4 eV, HSE06 missed the measured gap by 0.3 eV on average, and was up to about 1 eV too narrow in ionic ones."}, "notes": ["HSE06's band edges were sought on its k-mesh, at points where the ground state's bands lie at or near their edges, and where its own levels pointed to a narrower gap. So a place that symmetry doesn't fix is usually taken from those bands, and is only rough.", "Coordinates of k are in the reciprocal axes of the conventional cell."], "values": {"band_gap_eV": 3.1, "gap_type": "indirect", "valence_top_at": "near k = (0.2, 1, 0)", "conduction_bottom_at": "near k = (0.31, 0, 0.3)", "least_direct_gap_eV": 3.22, "least_direct_gap_at": "near k = (0.43, 0, 0.22)", "band_gap_with_spin_orbit_eV": 3.09}, "structure": {"cell": {"a": 9.297, "b": 13.326, "c": 8.602, "beta": 115.08}, "sites": [["Cs", "4e", 0.25, 0.25, 0], ["Cs", "4h", 0, 0.1711, 0.5], ["Cs", "4i", 0.2721, 0, 0.3145], ["Ge", "4i", 0.3881, 0, 0.8507], ["S", "4i", 0.1509, 0, 0.8603], ["S", "8j", 0.0919, 0.363, 0.2893]], "relaxed_in": "r²SCAN+rVV10", "starting_structure": "a guess, made by putting other elements into another crystal's structure, and relaxing or resizing it with learned potentials"}, "ground_state": {"method": "r²SCAN+rVV10", "program": "dft", "energy_above_hull_meV_per_atom": 0, "band_gap_eV": 2.49, "magnetic_order": "none"}, "notes_on_the_results": {"notes": ["The gap with spin–orbit coupling is HSE06's, less the 0.01 eV that the coupling takes from the gap in r²SCAN on this structure."]}, "run_times": {"this_property": ["HSE06 single point with band energies (14 atoms, 3×3×3 k-mesh, bands at 8 k-points): 21 s on 16 vCPUs (AMD EPYC).", "r²SCAN single point (14 atoms, 3×3×3 k-mesh): 8 s on 4 vCPUs (Intel Xeon).", "r²SCAN single point (14 atoms, 84 k-points): 7 s on 16 vCPUs (AMD EPYC).", "r²SCAN single point with band energies, 2 runs (14 atoms, 3×3×3 k-mesh): 8 s (bands at 45 k-points) and 14 s (bands at 77 k-points) on 16 vCPUs.", "r²SCAN single point with band energies (14 atoms, 3×3×3 k-mesh, bands at 20 k-points): 18 s on 4 vCPUs (Intel Xeon).", "r²SCAN+SOC single point with band energies (14 atoms, 3×3×3 k-mesh, with a search for the band edges over many further k-points): 16 s on 16 vCPUs (AMD EPYC).", "Together these used 19 vCPU-minutes.", "Of these, the runs added for a study of the band edges with spin–orbit coupling (methods run: r²SCAN, r²SCAN+SOC) used 14 vCPU-minutes.", "A calculation may also rest on runs that weren't added for it."]}}